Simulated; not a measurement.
{"material": "Cc Cu₂SiSe₃(010) on P-3m1 HfSe₂(0001)", "family": "junctions of semiconductors and insulators", "design": {"substrate": "HfSe2", "film": "Cu2SiSe3", "fit": 1}, "method": "One abrupt interface between two stoichiometric slabs in vacuum, at 0 K, with the film strained to the substrate. Indices are on the axes of each space group's standard setting. Each crystal was relaxed beforehand in r²SCAN+rVV10 in VASP. The learned potential PET-MAD ranked its faces and endings, and with D3 chose the arrangement, and but for magnetic metals and some other magnets set the film's thinning and inner displacements and each slab's far face, which DFT holds as they are. r²SCAN+rVV10 in our DFT code (PAW, 480 eV, dipole correction) relaxed up to 6 Å on each side of the interface, and the same atoms of each slab alone, for up to three pairs of endings. The values are those of the pair with the highest work of separation less the cost of its two cuts, which is the potential's less what the bare slabs gain in DFT. Band edges are those of the unstrained bulk crystals in HSE06, plus any spin–orbit shift from r²SCAN in VASP, lined up by the atoms' potentials in each slab's middle, and followed to the interface along any field there.", "check_against_measurements": {"summary": "The valence offsets were compared with published measurements on 103 pairs, whatever face was measured, and the conduction offsets on 40, many of them derived from measured gaps. They were 0.91 and 0.93 eV off (root mean square). Half of the valence offsets were within 0.38 eV, but 19 missed by over 1 eV, and the worst by 3.9 eV. Sorted afterwards, those with a face that is said to be made neutral by a partly filled plane, or with a warning of a field, did no better than predicting no change, and those with a gap of over 6 eV were about 1.2 eV off. The work and the dipole are unchecked. About a fifth of the library was added after this comparison: most of its magnets, ordered alloys and semimetals, every crystal of over 24 atoms, and those with Pr, Nd or a noble gas.", "properties": {"valence offset": {"bar": "missed, with a mean error in a change of 0.92 eV, against a bar of 0.35 and 1.76 for predicting no change", "least_change_taken_as_resolved": "0.95 eV"}, "conduction offset": {"bar": "missed, with a mean error in a change of 0.70 eV, against a bar of 0.35 and 1.42 for predicting no change", "least_change_taken_as_resolved": "0.95 eV"}}}, "known_limit": "Our DFT code often warns that a k-mesh, which is shifted off Γ, lacks the crystal's symmetry. For 107 bulk crystals with that warning, the HSE06 gaps were within 0.1 eV of VASP's. Its effect on the slabs is untested.", "warnings": ["Nothing tests how far the two crystals would react in time, or whether this interface could be grown. Other faces, endings or oxygen contents can give very different values."], "substrate": {"formula": "HfSe2", "space_group": "P-3m1", "lattice_lengths_A": [3.755, 3.755, 6.19], "face": "(0001)", "cells_in_the_ending": 1, "outer_planes_before_relaxing": "Se, Hf at 1.6 Å", "on_the_relaxed_bare_face": "each element's outermost atom lies at a depth of 0.0 Å for Se and 1.6 Å for Hf", "hse06_gap_eV": 1.0, "r2scan_rvv10_gap_without_spin_orbit_coupling_eV": 0.78, "spin_orbit_coupling_included": true, "bare_ionisation_energy_eV": 5.87, "bare_electron_affinity_eV": 4.87}, "film": {"formula": "Cu2SiSe3", "space_group": "Cc", "lattice_lengths_A": [6.653, 11.686, 6.659], "face": "(010)", "cells_in_the_ending": 1, "outer_planes_before_relaxing": "CuSiSe₂, Cu₂Se₂ at 2.0 Å", "on_the_relaxed_bare_face": "each element's outermost atom lies at a depth of 0.0 Å for Se, 1.0 Å for Si and 1.0 Å for Cu", "note": "The lattice lengths are the unstrained crystal's, and the bare levels the strained film's.", "hse06_gap_eV": 1.41, "r2scan_rvv10_gap_without_spin_orbit_coupling_eV": 0.71, "spin_orbit_coupling_included": true, "bare_ionisation_energy_eV": 5.49, "bare_electron_affinity_eV": 4.08}, "fit": "3 cells of Cu₂SiSe₃(010) on 10 of HfSe₂(0001), with [100] along [1-100], in 122.1 Å² and 264 atoms; the film is strained by −0.5% and −2.7% in the plane and +1.2% along its normal", "values": {"valence_offset_eV": 0.19, "conduction_offset_eV": 0.6, "work_of_separation_J_per_m2": 0.22, "shortest_distance_across_A": 3.45, "interface_dipole_eV": -0.19, "alignment": "staggered (type II), with the lower conduction edge in HfSe₂ and the higher valence edge in Cu₂SiSe₃"}, "standard_errors": {}, "definitions": {"valence_offset_eV": "The film's valence edge less the substrate's.", "conduction_offset_eV": "The film's conduction edge less the substrate's.", "work_of_separation_J_per_m2": "The energy to part the interface into two relaxed slabs, with the film still strained.", "shortest_distance_across_A": "The shortest distance between an atom of the substrate and one of the film.", "interface_dipole_eV": "How far joining raises the film's levels against the substrate's, from where a common vacuum level puts them."}, "search": ["the learned potential PET-MAD, with D3's dispersion, relaxed 32 placings, and has a work of separation of 0.24 J/m² for this one", "HfSe₂ ends, before relaxing and in one cell of its face, in Se, Hf at 1.6 Å", "Cu₂SiSe₃ ends, before relaxing and in one cell of its face, in CuSiSe₂, Cu₂Se₂ at 2.0 Å"], "other_endings": [], "bonding": "shortest distance across 3.45 Å (Se–Se, the film's atom first); contacts within 1.17 times their covalent radii and 0.7 Å of both atoms' shortest: none", "structure": {"cell_A": [[0.0, 6.503, 0.0], [-18.774, 0.0, 0.0], [0.0, 0.0, 60.48]], "symbols": "Se Hf Se Se Hf Se Se Hf Se Se Hf Se Se Hf Se Se Hf Se Se Hf Se Se Hf Se Se Hf Se Se Hf Se Se Hf Se Se Hf Se Se Hf Se Se Hf Se Se Hf Se Se Hf Se Se Hf Se Se Hf Se Se Hf Se Se Hf Se Se Hf Se Se Hf Se Se Hf Se Se Hf Se Se Hf Se Se Hf Se Se Hf Se Se Hf Se Se Hf Se Se Hf Se Se Hf Se Se Hf Se Se Hf Se Se Hf Se Se Hf Se Se Hf Se Se Hf Se Se Hf Se Se Hf Se Se Hf Se Se Se Si Cu Se Cu Cu Se Cu Si Se Se Se Se Si Cu Se Cu Cu Se Cu Si Se Se Se Se Si Cu Se Cu Cu Se Cu Si Se Se Se Se Si Cu Se Cu Cu Se Cu Si Se Se Se Se Si Cu Se Cu Cu Se Cu Si Se Se Se Se Si Cu Se Cu Cu Se Cu Si Se Se Se Se Si Cu Se Cu Cu Se Cu Si Se Se Se Se Si Cu Se Cu Cu Se Cu Si Se Se Se Se Si Cu Se Cu Cu Se Cu Si Se Se Se Se Si Cu Se Cu Cu Se Cu Si Se Se Se Se Si Cu Se Cu Cu Se Cu Si Se Se Se Se Si Cu Se Cu Cu Se Cu Si Se Se", "substrate_atoms": 120, "positions_from_the_learned_potential_A": [[-13.14, 1.08, 6.62], [-15.02, 6.5, 8.17], [-15.02, 2.17, 9.72], [-13.14, 1.08, 12.83], [-15.02, -0.0, 14.38], [-15.02, 2.17, 15.94], [-13.14, 1.08, 19.02], [-15.02, -0.0, 20.57], [-15.02, 2.17, 22.13], [-13.12, 1.1, 25.24], [-15.03, 0.01, 26.76], [-15.04, 2.18, 28.32], [-15.02, 4.33, 6.62], [-16.9, 3.25, 8.17], [-16.9, 5.42, 9.72], [-15.02, 4.34, 12.83], [-16.9, 3.25, 14.38], [-16.9, 5.42, 15.94], [-15.02, 4.34, 19.02], [-16.9, 3.25, 20.57], [-16.9, 5.42, 22.13], [-15.0, 4.35, 25.21], [-16.89, 3.26, 26.75], [-16.91, 5.43, 28.31], [-9.39, 1.08, 6.62], [-11.27, 6.5, 8.17], [-11.27, 2.17, 9.72], [-9.39, 1.08, 12.83], [-11.26, -0.0, 14.38], [-11.26, 2.17, 15.94], [-9.39, 1.08, 19.02], [-11.26, -0.0, 20.57], [-11.26, 2.17, 22.13], [-9.39, 1.09, 25.27], [-11.26, 0.0, 26.82], [-11.28, 2.18, 28.38], [-11.27, 4.33, 6.62], [-13.15, 3.25, 8.17], [-13.14, 5.42, 9.72], [-11.26, 4.34, 12.83], [-13.14, 3.25, 14.38], [-13.14, 5.42, 15.94], [-11.26, 4.34, 19.02], [-13.14, 3.25, 20.57], [-13.14, 5.42, 22.13], [-11.25, 4.34, 25.26], [-13.14, 3.26, 26.79], [-13.17, 5.44, 28.34], [-5.63, 1.08, 6.62], [-7.51, 6.5, 8.17], [-7.51, 2.17, 9.72], [-5.63, 1.08, 12.83], [-7.51, -0.0, 14.38], [-7.51, 2.17, 15.94], [-5.63, 1.08, 19.02], [-7.51, -0.0, 20.57], [-7.51, 2.17, 22.13], [-5.65, 1.08, 25.24], [-7.52, 6.49, 26.81], [-7.49, 2.17, 28.36], [-7.51, 4.33, 6.62], [-9.39, 3.25, 8.17], [-9.39, 5.42, 9.72], [-7.51, 4.34, 12.83], [-9.39, 3.25, 14.38], [-9.39, 5.42, 15.94], [-7.51, 4.34, 19.02], [-9.39, 3.25, 20.57], [-9.39, 5.42, 22.13], [-7.52, 4.33, 25.26], [-9.39, 3.25, 26.83], [-9.38, 5.42, 28.39], [-1.88, 1.08, 6.62], [-3.76, 6.5, 8.17], [-3.76, 2.17, 9.72], [-1.88, 1.08, 12.83], [-3.75, -0.0, 14.38], [-3.75, 2.17, 15.94], [-1.88, 1.08, 19.02], [-3.75, -0.0, 20.57], [-3.75, 2.17, 22.13], [-1.89, 1.08, 25.19], [-3.76, 0.0, 26.76], [-3.73, 2.17, 28.33], [-3.76, 4.33, 6.62], [-5.64, 3.25, 8.17], [-5.63, 5.42, 9.72], [-3.75, 4.34, 12.83], [-5.63, 3.25, 14.38], [-5.63, 5.42, 15.94], [-3.75, 4.34, 19.02], [-5.63, 3.25, 20.57], [-5.63, 5.42, 22.13], [-3.77, 4.34, 25.21], [-5.62, 3.24, 26.79], [-5.61, 5.42, 28.33], [-16.9, 1.08, 6.62], [-0.0, 6.5, 8.17], [-0.0, 2.17, 9.72], [-16.9, 1.08, 12.83], [0.0, 0.0, 14.38], [-0.0, 2.17, 15.94], [-16.9, 1.08, 19.02], [0.0, 0.0, 20.57], [-0.0, 2.17, 22.13], [-16.88, 1.09, 25.19], [-18.77, 0.0, 26.72], [-0.01, 2.17, 28.27], [-0.0, 4.33, 6.62], [-1.88, 3.25, 8.17], [-1.88, 5.42, 9.72], [-0.0, 4.34, 12.83], [-1.88, 3.25, 14.38], [-1.88, 5.42, 15.94], [-0.0, 4.34, 19.02], [-1.88, 3.25, 20.57], [-1.88, 5.42, 22.13], [-18.77, 4.34, 25.18], [-1.88, 3.25, 26.73], [-1.85, 5.42, 28.27], [-12.2, 1.44, 53.86], [-15.19, 3.6, 53.74], [-14.2, 1.77, 52.99], [-11.07, 6.18, 52.79], [-15.28, 0.33, 51.66], [-11.46, 2.26, 51.73], [-14.55, 4.52, 51.61], [-12.13, 4.6, 51.43], [-14.44, 1.25, 49.63], [-11.49, 5.71, 49.6], [-12.07, 1.37, 49.58], [-15.36, 3.5, 49.53], [-12.23, 4.58, 47.67], [-15.2, 0.29, 47.6], [-14.61, 4.64, 47.59], [-11.31, 2.35, 47.56], [-15.25, 3.55, 45.73], [-11.36, 5.64, 45.71], [-14.48, 1.31, 45.57], [-12.12, 1.38, 45.54], [-14.44, 4.51, 43.72], [-11.48, 2.48, 43.68], [-12.07, 4.63, 43.68], [-15.36, 0.24, 43.61], [-12.23, 1.32, 41.75], [-15.2, 3.55, 41.68], [-14.61, 1.39, 41.68], [-11.31, 5.6, 41.64], [-15.25, 0.3, 39.82], [-11.36, 2.39, 39.8], [-14.48, 4.56, 39.66], [-12.12, 4.63, 39.63], [-14.44, 1.26, 37.8], [-11.48, 5.73, 37.77], [-12.07, 1.38, 37.76], [-15.36, 3.5, 37.69], [-12.23, 4.59, 35.83], [-15.2, 0.28, 35.78], [-14.61, 4.63, 35.76], [-11.32, 2.32, 35.72], [-15.25, 3.51, 33.94], [-11.41, 5.58, 33.73], [-14.59, 1.17, 33.63], [-12.15, 1.39, 33.7], [-14.19, 5.08, 32.54], [-11.08, 2.85, 32.38], [-12.07, 4.66, 31.61], [-15.33, 0.35, 31.51], [-5.94, 3.61, 53.86], [-8.94, 5.76, 53.74], [-7.94, 3.94, 52.99], [-4.81, 1.85, 52.79], [-9.02, 2.5, 51.66], [-5.21, 4.43, 51.73], [-8.29, 0.19, 51.61], [-5.87, 0.26, 51.43], [-8.18, 3.42, 49.63], [-5.23, 1.37, 49.6], [-5.81, 3.53, 49.58], [-9.1, 5.67, 49.53], [-5.97, 0.24, 47.67], [-8.95, 2.46, 47.6], [-8.36, 0.31, 47.59], [-5.05, 4.51, 47.56], [-8.99, 5.72, 45.73], [-5.1, 1.31, 45.71], [-8.23, 3.48, 45.57], [-5.86, 3.55, 45.54], [-8.18, 0.18, 43.72], [-5.23, 4.64, 43.68], [-5.82, 0.29, 43.68], [-9.1, 2.41, 43.61], [-5.97, 3.49, 41.75], [-8.95, 5.71, 41.68], [-8.36, 3.56, 41.68], [-5.05, 1.26, 41.64], [-8.99, 2.46, 39.82], [-5.1, 4.56, 39.8], [-8.23, 0.22, 39.66], [-5.86, 0.3, 39.63], [-8.18, 3.43, 37.8], [-5.23, 1.39, 37.77], [-5.82, 3.54, 37.76], [-9.1, 5.66, 37.69], [-5.97, 0.26, 35.83], [-8.95, 2.45, 35.79], [-8.36, 0.29, 35.76], [-5.06, 4.5, 35.72], [-9.0, 5.69, 33.93], [-5.15, 1.25, 33.75], [-8.34, 3.35, 33.64], [-5.91, 3.57, 33.7], [-7.97, 0.75, 32.53], [-4.85, 5.03, 32.39], [-5.83, 0.36, 31.63], [-9.08, 2.55, 31.51], [-18.46, 5.78, 53.86], [-2.68, 1.43, 53.74], [-1.69, 6.11, 52.99], [-17.32, 4.01, 52.79], [-2.76, 4.67, 51.66], [-17.72, 0.09, 51.73], [-2.03, 2.35, 51.61], [-18.39, 2.43, 51.43], [-1.92, 5.58, 49.63], [-17.74, 3.54, 49.6], [-18.33, 5.7, 49.58], [-2.84, 1.34, 49.53], [-18.49, 2.41, 47.67], [-2.69, 4.63, 47.6], [-2.1, 2.48, 47.59], [-17.57, 0.18, 47.56], [-2.73, 1.38, 45.73], [-17.62, 3.48, 45.71], [-1.97, 5.64, 45.57], [-18.38, 5.71, 45.54], [-1.92, 2.35, 43.72], [-17.74, 0.31, 43.68], [-18.33, 2.46, 43.68], [-2.84, 4.58, 43.61], [-18.49, 5.66, 41.75], [-2.69, 1.38, 41.68], [-2.1, 5.73, 41.68], [-17.57, 3.43, 41.64], [-2.73, 4.63, 39.82], [-17.62, 0.22, 39.8], [-1.97, 2.39, 39.66], [-18.38, 2.46, 39.63], [-1.92, 5.6, 37.8], [-17.74, 3.56, 37.77], [-18.33, 5.71, 37.76], [-2.84, 1.33, 37.69], [-18.49, 2.42, 35.84], [-2.69, 4.62, 35.78], [-2.1, 2.46, 35.76], [-17.57, 0.16, 35.72], [-2.74, 1.35, 33.93], [-17.66, 3.44, 33.78], [-2.07, 5.52, 33.64], [-18.41, 5.74, 33.7], [-1.68, 2.93, 32.54], [-17.33, 0.68, 32.38], [-18.3, 2.53, 31.66], [-2.85, 4.7, 31.52]], "relaxed_positions_A": [[-13.14, 1.08, 6.62], [-15.02, 6.5, 8.17], [-15.02, 2.17, 9.72], [-13.14, 1.08, 12.83], [-15.02, 0.0, 14.38], [-15.02, 2.17, 15.94], [-13.14, 1.08, 19.02], [-15.02, 0.0, 20.57], [-15.02, 2.17, 22.13], [-13.11, 1.1, 25.24], [-15.02, 0.02, 26.76], [-15.04, 2.19, 28.32], [-15.02, 4.33, 6.62], [-16.9, 3.25, 8.17], [-16.9, 5.42, 9.72], [-15.02, 4.34, 12.83], [-16.9, 3.25, 14.38], [-16.9, 5.42, 15.94], [-15.02, 4.34, 19.02], [-16.9, 3.25, 20.57], [-16.9, 5.42, 22.13], [-15.0, 4.35, 25.21], [-16.89, 3.27, 26.74], [-16.91, 5.43, 28.3], [-9.39, 1.08, 6.62], [-11.27, 6.5, 8.17], [-11.27, 2.17, 9.72], [-9.39, 1.08, 12.83], [-11.26, 0.0, 14.38], [-11.26, 2.17, 15.94], [-9.39, 1.08, 19.02], [-11.26, 0.0, 20.57], [-11.26, 2.17, 22.13], [-9.38, 1.09, 25.28], [-11.26, 0.01, 26.83], [-11.28, 2.18, 28.39], [-11.27, 4.33, 6.62], [-13.15, 3.25, 8.17], [-13.14, 5.42, 9.72], [-11.26, 4.34, 12.83], [-13.14, 3.25, 14.38], [-13.14, 5.42, 15.94], [-11.26, 4.34, 19.02], [-13.14, 3.25, 20.57], [-13.14, 5.42, 22.13], [-11.25, 4.35, 25.27], [-13.15, 3.26, 26.8], [-13.17, 5.44, 28.35], [-5.63, 1.08, 6.62], [-7.51, 6.5, 8.17], [-7.51, 2.17, 9.72], [-5.63, 1.08, 12.83], [-7.51, 0.0, 14.38], [-7.51, 2.17, 15.94], [-5.63, 1.08, 19.02], [-7.51, 0.0, 20.57], [-7.51, 2.17, 22.13], [-5.65, 1.08, 25.23], [-7.5, 6.5, 26.82], [-7.48, 2.17, 28.37], [-7.51, 4.33, 6.62], [-9.39, 3.25, 8.17], [-9.39, 5.42, 9.72], [-7.51, 4.34, 12.83], [-9.39, 3.25, 14.38], [-9.39, 5.42, 15.94], [-7.51, 4.34, 19.02], [-9.39, 3.25, 20.57], [-9.39, 5.42, 22.13], [-7.52, 4.33, 25.26], [-9.38, 3.26, 26.84], [-9.38, 5.43, 28.4], [-1.88, 1.08, 6.62], [-3.76, 6.5, 8.17], [-3.76, 2.17, 9.72], [-1.88, 1.08, 12.83], [-3.75, 0.0, 14.38], [-3.75, 2.17, 15.94], [-1.88, 1.08, 19.02], [-3.75, 0.0, 20.57], [-3.75, 2.17, 22.13], [-1.89, 1.08, 25.17], [-3.75, -0.0, 26.76], [-3.73, 2.17, 28.33], [-3.76, 4.33, 6.62], [-5.64, 3.25, 8.17], [-5.63, 5.42, 9.72], [-3.75, 4.34, 12.83], [-5.63, 3.25, 14.38], [-5.63, 5.42, 15.94], [-3.75, 4.34, 19.02], [-5.63, 3.25, 20.57], [-5.63, 5.42, 22.13], [-3.77, 4.34, 25.2], [-5.62, 3.25, 26.79], [-5.6, 5.41, 28.34], [-16.9, 1.08, 6.62], [-0.0, 6.5, 8.17], [-0.0, 2.17, 9.72], [-16.9, 1.08, 12.83], [0.0, 0.0, 14.38], [0.0, 2.17, 15.94], [-16.9, 1.08, 19.02], [0.0, 0.0, 20.57], [0.0, 2.17, 22.13], [-16.88, 1.09, 25.18], [-18.77, 0.01, 26.71], [-0.0, 2.17, 28.27], [-0.0, 4.33, 6.62], [-1.88, 3.25, 8.17], [-1.88, 5.42, 9.72], [0.0, 4.34, 12.83], [-1.88, 3.25, 14.38], [-1.88, 5.42, 15.94], [0.0, 4.34, 19.02], [-1.88, 3.25, 20.57], [-1.88, 5.42, 22.13], [-18.77, 4.34, 25.17], [-1.87, 3.25, 26.73], [-1.85, 5.42, 28.28], [-12.2, 1.43, 53.87], [-15.2, 3.59, 53.74], [-14.21, 1.76, 52.99], [-11.07, 6.17, 52.8], [-15.28, 0.32, 51.67], [-11.47, 2.25, 51.74], [-14.55, 4.51, 51.61], [-12.14, 4.59, 51.43], [-14.44, 1.24, 49.64], [-11.49, 5.7, 49.61], [-12.07, 1.36, 49.59], [-15.36, 3.5, 49.54], [-12.24, 4.57, 47.67], [-15.21, 0.28, 47.6], [-14.62, 4.64, 47.6], [-11.32, 2.34, 47.56], [-15.25, 3.54, 45.74], [-11.36, 5.63, 45.71], [-14.49, 1.3, 45.58], [-12.13, 1.37, 45.55], [-14.44, 4.51, 43.72], [-11.49, 2.47, 43.69], [-12.08, 4.62, 43.68], [-15.37, 0.23, 43.61], [-12.24, 1.32, 41.76], [-15.21, 3.54, 41.69], [-14.62, 1.38, 41.68], [-11.32, 5.59, 41.65], [-15.25, 0.29, 39.83], [-11.36, 2.38, 39.8], [-14.49, 4.55, 39.66], [-12.13, 4.62, 39.63], [-14.44, 1.25, 37.81], [-11.49, 5.72, 37.77], [-12.08, 1.37, 37.77], [-15.37, 3.49, 37.7], [-12.23, 4.58, 35.83], [-15.21, 0.29, 35.78], [-14.62, 4.63, 35.78], [-11.34, 2.32, 35.71], [-15.23, 3.52, 33.93], [-11.38, 5.55, 33.71], [-14.63, 1.18, 33.61], [-12.17, 1.36, 33.69], [-14.19, 5.06, 32.5], [-11.05, 2.88, 32.48], [-12.06, 4.66, 31.6], [-15.32, 0.34, 31.5], [-5.94, 3.6, 53.87], [-8.94, 5.76, 53.74], [-7.95, 3.93, 52.99], [-4.81, 1.84, 52.8], [-9.02, 2.49, 51.67], [-5.21, 4.42, 51.74], [-8.29, 0.18, 51.61], [-5.88, 0.25, 51.43], [-8.19, 3.41, 49.64], [-5.23, 1.36, 49.61], [-5.82, 3.53, 49.59], [-9.1, 5.66, 49.54], [-5.98, 0.23, 47.67], [-8.95, 2.45, 47.6], [-8.36, 0.3, 47.6], [-5.06, 4.5, 47.56], [-9.0, 5.71, 45.74], [-5.1, 1.3, 45.71], [-8.23, 3.47, 45.58], [-5.87, 3.54, 45.55], [-8.19, 0.17, 43.72], [-5.23, 4.64, 43.69], [-5.82, 0.28, 43.68], [-9.11, 2.4, 43.61], [-5.98, 3.48, 41.76], [-8.95, 5.7, 41.69], [-8.36, 3.55, 41.68], [-5.06, 1.25, 41.65], [-9.0, 2.46, 39.83], [-5.1, 4.55, 39.8], [-8.23, 0.22, 39.66], [-5.87, 0.29, 39.63], [-8.19, 3.42, 37.81], [-5.23, 1.38, 37.77], [-5.82, 3.53, 37.77], [-9.11, 5.65, 37.7], [-5.97, 0.25, 35.83], [-8.96, 2.46, 35.79], [-8.37, 0.29, 35.78], [-5.08, 4.5, 35.71], [-8.98, 5.69, 33.93], [-5.12, 1.24, 33.73], [-8.4, 3.35, 33.62], [-5.94, 3.54, 33.71], [-7.96, 0.75, 32.5], [-4.83, 5.05, 32.47], [-5.82, 0.35, 31.63], [-9.08, 2.54, 31.5], [-18.46, 5.77, 53.87], [-2.68, 1.42, 53.74], [-1.69, 6.1, 52.99], [-17.33, 4.0, 52.8], [-2.76, 4.66, 51.67], [-17.73, 0.08, 51.74], [-2.04, 2.35, 51.61], [-18.39, 2.42, 51.43], [-1.93, 5.58, 49.64], [-17.75, 3.53, 49.61], [-18.33, 5.69, 49.59], [-2.85, 1.33, 49.54], [-18.49, 2.4, 47.67], [-2.69, 4.62, 47.6], [-2.1, 2.47, 47.6], [-17.58, 0.17, 47.56], [-2.74, 1.37, 45.74], [-17.62, 3.47, 45.71], [-1.97, 5.64, 45.58], [-18.38, 5.71, 45.55], [-1.93, 2.34, 43.72], [-17.75, 0.3, 43.69], [-18.34, 2.45, 43.68], [-2.85, 4.57, 43.61], [-18.49, 5.65, 41.76], [-2.69, 1.37, 41.69], [-2.1, 5.72, 41.68], [-17.58, 3.42, 41.65], [-2.74, 4.62, 39.83], [-17.62, 0.21, 39.8], [-1.97, 2.38, 39.66], [-18.38, 2.45, 39.63], [-1.93, 5.59, 37.81], [-17.75, 3.55, 37.77], [-18.34, 5.7, 37.77], [-2.85, 1.32, 37.7], [-18.49, 2.41, 35.84], [-2.7, 4.63, 35.78], [-2.11, 2.46, 35.78], [-17.59, 0.16, 35.72], [-2.72, 1.36, 33.93], [-17.63, 3.44, 33.78], [-2.1, 5.52, 33.62], [-18.43, 5.72, 33.7], [-1.68, 2.92, 32.51], [-17.3, 0.71, 32.46], [-18.29, 2.53, 31.67], [-2.85, 4.69, 31.52]], "largest_force_eV_per_A": 0.061}, "run_times": ["structure search with the learned potential PET-MAD and D3 (264 atoms): 294 s on 16 vCPUs (Intel Xeon).", "r²SCAN+rVV10 potentials and edges of a bulk crystal in our DFT code, 2 runs (3 to 12 atoms): 3 to 14 s each on 16 vCPUs (AMD EPYC).", "HSE06 band edges of a bulk crystal in our DFT code, 2 runs (3 to 12 atoms): 6 to 31 s each on 16 vCPUs (AMD EPYC).", "r²SCAN+rVV10 relaxation of a slab in our DFT code (264 atoms): 1,298 s on 60 vCPUs (Intel Xeon).", "r²SCAN+rVV10 single point of a slab in our DFT code (264 atoms): 603 s on 60 vCPUs (Intel Xeon).", "r²SCAN+rVV10 relaxation of a slab in our DFT code, 2 runs (120 to 144 atoms): 383 to 1,378 s each on 16 vCPUs (Intel Xeon).", "r²SCAN+rVV10 single point of a slab in our DFT code, 2 runs (120 to 144 atoms): 257 to 637 s each on 16 vCPUs (Intel Xeon)."]}